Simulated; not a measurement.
{"reaction": "CoCp(CO) + SiH2Cl2 → Co(SiH2Cl)CpCl(CO)", "what": "Oxidative addition in the gas: the metal inserts into the Si–Cl bond of SiH2Cl2.", "abbreviations": {"Cp": "cyclopentadienyl, C5H5"}, "about": "One reaction of two uncharged molecules in the gas. The first is a precursor for atomic layer or chemical vapour deposition, a fragment of one or the product of its earlier exchanges, and the other a co-reactant, etchant, by-product or radical that it may meet. Such reactions run where doses overlap, and are only analogues of those on a surface. The reaction was listed by rule, so the same pair may react faster in another way, and its molecules may never have been made. Each is taken as a monomer, though some, such as BH3 and many of Al's, dimerise. Formulas show which atoms are joined, and no multiple bonds.", "method": {"program": "PySCF 2.15.1, in Gaussian basis sets with density fitting. Elements beyond Kr have scalar-relativistic core potentials, and lighter ones no relativity.", "search": "The learned potential OrbMol-v2 searched each molecule's shapes, conformers and spins. It sought the path from random guesses with the bonds half made, and by drawing the free molecules together, and followed each saddle down on both sides. Isomers of one complex are taken to interconvert freely.", "structures": "The lowest few forms of each molecule and the lowest path's saddles were relaxed in ωB97X-D3(BJ), in def2-TZVP with def2-SVP on C and H. So were that path's intermediates, and the reactants' complex and the deepest one where the potential binds them by over 34 kJ/mol, in one whole spin. That functional also gave the harmonic vibrations (by finite differences), the dipoles, the Mayer bond orders and the Hirshfeld charges, whose free atoms are spherical, spin-restricted Hartree–Fock ones. A structure that is marked as repeated is ωB97X-V's instead, as are its vibrations.", "energies": "Single points on those structures in def2-TZVPD, with no counterpoise correction. ωB97M-V is the main method, and each molecule has the spin that is lowest in it. Open shells are unrestricted, and so is a singlet saddle, pair's complex or molecule with a partly filled d shell, where ωB97X-D3(BJ) finds that lower. Those states were tested for stability only in that functional, from which the others start. The d⁰ molecules of Cr, Ru and Os were tested too, unless a doubt says otherwise, but are taken as open shells only where all four functionals prefer that by 8 kJ/mol or more, since exact exchange favours it. Other singlet molecules are restricted and untested. r²SCAN has no exact exchange, and usually puts barriers too low. Spin–orbit coupling is left out, but for the levels of free O, OH and halogen atoms, which are from separate first-order PBE0 runs in our DFT code.", "thermal_terms": "Ideal gases at 1 bar, of rigid rotors with unscaled harmonic vibrations, each in one conformer. The entropy of modes under about 100 cm⁻¹ is damped by Grimme's formula. All the methods share these terms.", "rates": "Transition-state theory from the free reactants over each saddle, with Eckart's tunnelling. That is in series with their meeting, as hard spheres 5 Å across, and with the products' parting, by detailed balance with such a meeting (or for a single product, with its falling apart at kT/h). They're forward rates, in the limit of high pressure, with any complex in a steady state. An error of 10 kJ/mol changes one eightfold at 300 °C. The shared entropies' error can be tenfold too, and isn't in the spread."}, "known_errors": ["Against measurements on small molecules, ωB97M-V missed three of our five marks. Its reaction enthalpies are off by 7 kJ/mol on average (8%) in 27 cases with no transition metal, which passed, and by 20 (24%) in 14 with one, which missed. Its 16 rates of abstraction are off threefold on average, which passed. Its 12 other rates are off twentyfold, and their changes between like cases by 106%, which missed. The worst are its only two of transition metals: Ti(NMe2)4 with NH3 is ten million times too slow, for no known reason, and Fe(CO)4 with H2, which changes spin, 20,000 times too fast. Its 20 activation energies are off by 7 kJ/mol (42%), which missed. In that order CCSD(T), which lacks that Ti case, is off by 6%, 16%, elevenfold, eightfold and 21%. Four more cases have no calculated rate. Nearly all the rates are of silanes and germanes, and none is of Mo, W, Ru, Rh or Ir, nor of an exchange between centres, a silylation, an addition to an oxo or a transfer of O.", "In 47 random cases with a rate, most of them small, a separate search from other random starts gave one over ten times higher in 1 (2%), by 300,000 times, and over ten times lower in 2.", "DFT refines only the potential's lowest saddle for a stage, unless that fails. "], "molecules": {"CoCp(CO)": {"spin": "triplet", "charges_e": ["Co +0.15"], "dipole_D": 1.0, "symmetry_number": 1}, "SiH2Cl2": {"spin": "singlet", "reacting_bonds": ["Si–Cl 2.04 Å, order 1.18"], "charges_e": ["Si +0.35"], "dipole_D": 1.23, "symmetry_number": 2}, "Co(SiH2Cl)CpCl(CO)": {"spin": "singlet", "reacting_bonds": ["Co–Si 2.22 Å, order 0.74", "Co–Cl 2.20 Å, order 0.83"], "charges_e": ["Co +0.01"], "dipole_D": 4.53, "symmetry_number": 1}}, "the_parted_bond_in_the_product": "Si–Cl 2.65 Å, order 0.23", "reaction_enthalpy_at_298_K_kJ_mol": {"ωB97M-V": -35.0, "PW6B95-D3(BJ)": -32.9, "PBE0-D3(BJ)": -34.6, "r²SCAN-D4": -80.5, "range": "47.6 kJ/mol, 104% of their mean size", "signs": "agree"}, "of_which_zero_point_kJ_mol": 9.8, "reaction_entropy_at_298_K_J_mol_K": -193.2, "ωB97M-V_reaction_free_energy_at_1_bar_kJ_mol": {"100 °C": 37.6, "200 °C": 57.4, "300 °C": 77.1, "400 °C": 96.7}, "paths": [{"whole_spin": "singlet", "tries": 88, "path": "The lowest found. A lower one may exist.", "stages": [{"no_barrier": "On the potential the free reactants can fall together into the product with no barrier. ωB97X-D3(BJ) single points at 24 places on that approach, from +70 to -63 kJ/mol over those molecules in their lowest spins, show none over 4 kJ/mol, though one between two of them wouldn't show, and that functional and basis tend to bind more than ωB97M-V does."}]}, {"whole_spin": "triplet", "tries": 176, "path": "The lowest found. A lower one may exist.", "stages": [{"saddle_between": "the reactants' complex and the product, by descents on the potential, whose saddle is like this one", "imaginary_mode_cm-1": "338i", "enthalpy_over_the_free_reactants_at_298_K_kJ_mol": {"ωB97M-V": 42.6, "PW6B95-D3(BJ)": 36.7, "PBE0-D3(BJ)": 34.6, "r²SCAN-D4": 20.6, "range": "22.0 kJ/mol, 65% of their mean size", "signs": "agree"}, "of_which_zero_point_kJ_mol": 0.6, "entropy_at_298_K_J_mol_K": -170.8, "parting": ["Si–Cl 2.27 Å, order 0.66"], "forming": ["Co–Si 2.34 Å, order 0.56", "Co–Cl 2.41 Å, order 0.50"], "charge_on_the_first_reactants_atoms_e": 0.18, "spin_on_them": 2.0, "structure_Å": "Co 0.00 0.00 0.00; C -1.59 1.64 0.16; H -1.96 2.05 1.09; C -2.15 0.52 -0.55; H -3.02 -0.05 -0.24; C -1.37 0.30 -1.71; H -1.53 -0.49 -2.45; C -0.30 1.26 -1.72; H 0.43 1.39 -2.51; C -0.47 2.10 -0.58; H 0.18 2.93 -0.29; C -0.16 -1.59 0.98; O -0.29 -2.55 1.58; Cl 1.93 0.73 1.23; Si 2.18 -0.56 -0.62; H 2.96 0.42 -1.38; H 2.96 -1.58 0.12; Cl 1.38 -1.79 -2.15"}]}], "rates": {"whole_spin": "singlet", "no_saddle": "The methods enter only by the reaction's free energy, so their agreement says nothing of the rate's error.", "°C": [100, 200, 300, 400], "log10_rate_constant_cm3_per_molecule_and_s": {"ωB97M-V": [-11.7, -12.5, -13.1, -13.4], "PW6B95-D3(BJ)": [-12.0, -12.8, -13.2, -13.6], "PBE0-D3(BJ)": [-11.7, -12.6, -13.1, -13.4], "r²SCAN-D4": [-9.5, -9.5, -9.6, -10.0], "range": [2.5, 3.3, 3.6, 3.6]}, "ωB97M-V_log10_chance_per_collision": [-2.1, -3.0, -3.6, -4.0], "ωB97M-V_limited_at_300_°C_by": "the product's own free energy, as it can't fall apart faster than kT/h, so this is only a ceiling"}, "doubts": ["A single product has to lose its energy in collisions, so at a reactor's low pressure the rate can be far lower, or the product may fall apart in another way.", "Some of these results are doubtful; see the notes after them."], "notes_on_the_results": {"doubts": ["The rate is the singlet path's, which the reactants in their lowest spins can reach only by a change of spin. That crossing wasn't calculated, and can make it far slower.", "The triplet path, which the reactants enter with no crossing, gives a log10 rate constant of -19.1 at 300 °C in ωB97M-V, which is what would remain if they never crossed on the way in."]}, "run_times": ["search over shapes, conformers and spins, with the learned potential OrbMol-v2, 3 runs (5 to 18 atoms): 13 to 157 s each on 4 vCPUs (AMD EPYC, Intel Xeon).", "ωB97X-D3(BJ) relaxations and vibrations, and single points in four functionals, in PySCF (13 atoms): 1,400 s on 8 vCPUs (AMD EPYC).", "ωB97X-D3(BJ) relaxations and vibrations, and single points in four functionals, in PySCF (5 atoms): 66 s on 4 vCPUs (AMD EPYC).", "ωB97X-D3(BJ) relaxations and vibrations, and single points in four functionals, in PySCF (18 atoms): 2,924 s on 16 vCPUs (AMD EPYC).", "search for a reaction's path, with the learned potential OrbMol-v2, 3 runs (18 atoms): 587 to 941 s each on 16 vCPUs (AMD EPYC).", "ωB97X-D3(BJ) single points along a path, in PySCF (18 atoms): 2,670 s on 16 vCPUs (AMD EPYC).", "ωB97X-D3(BJ) saddle search and vibrations, and single points in four functionals, in PySCF (18 atoms): 4,779 s on 16 vCPUs (AMD EPYC).", "ωB97X-D3(BJ) relaxation of a complex, its vibrations, and single points in four functionals, in PySCF (18 atoms): 5,129 s on 16 vCPUs (Intel Xeon).", "ωB97X-V relaxation of a complex, its vibrations, and single points in four functionals, in PySCF (18 atoms): 3,806 s on 32 vCPUs (AMD EPYC)."]}